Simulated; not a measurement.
{"formula": "Bi6AtO12", "space_group": "R-3", "property": "band gap", "method": {"name": "HSE06, without phonons or spin–orbit coupling, but for the values that name the coupling", "program": "dft", "known_error": "We have no test on such magnets, and in our tests on 44 magnetic insulators of 3d metals HSE06 missed the measured gap by 0.7 eV on average."}, "notes": ["The least direct gap is taken within one spin.", "HSE06's band edges were sought on its k-mesh, at points where the ground state's bands lie at or near their edges, and where its own levels pointed to a narrower gap. So a place that symmetry doesn't fix is usually taken from those bands, and is only rough.", "That is with the moments along c, and is only an estimate, since a magnet's band edges may be other states in the two methods.", "Coordinates of k are in the reciprocal axes of the conventional cell.", "The remaining notes are on the crystal's structure and ground state.", "Nearly all the compounds of At from which the hull is built are copies of like elements' compounds, so a missing competing phase is likelier than usual.", "Spin–orbit coupling, left out unless a result names it, is strong in At. In our r²SCAN tests it raised four astatides' formation energies by 0.2 eV per At atom, lowered KAtF₄'s by as much, and narrowed the astatides' gaps by up to 0.9 eV.", "r²SCAN+rVV10 can choose the wrong magnetic order, or give one to a crystal that really has none."], "caution": "The crystal's structure or ground state is in some doubt; see the notes after the results.", "values": {"band_gap_eV": 0.9, "gap_type": "between opposite spins", "valence_top_at": "zone-boundary point k = (0.5, 0, 0.5)", "conduction_bottom_at": "zone-boundary point k = (0, 1, 0.5)", "least_direct_gap_eV": 1.2, "least_direct_gap_at": "near k = (0.07, 0.06, 0.91)", "band_gap_with_spin_orbit_eV": 0.91, "sizes_of_the_largest_moments_within_atomic_spheres_μB": {"O": 0.13}}, "structure": {"cell": {"a": 10.498, "c": 9.5}, "sites": [["Bi", "18f", 0.0442, 0.2385, 0.6524], ["At", "3a", 0, 0, 0], ["O", "18f", 0.0372, 0.2002, 0.3895], ["O", "18f", 0.0407, 0.1829, 0.8787]], "relaxed_in": "r²SCAN+rVV10", "starting_structure": "a guess, made by putting other elements into another crystal's structure, with its cell estimated from like compounds, by learned potentials and a fit to DFT's volumes"}, "ground_state": {"method": "r²SCAN+rVV10", "program": "dft", "energy_above_hull_meV_per_atom": 42, "band_gap_eV": 0.29, "band_gap_with_spin_orbit_eV": 0.3, "magnetic_order": "ferromagnetic", "kind_of_order_is_decided_in_this_method": false}, "notes_on_the_results": {"notes": ["The valence top is in the majority spin, and the conduction bottom in the other.", "The gap with spin–orbit coupling is HSE06's, plus the 0.01 eV that the coupling adds to the gap in r²SCAN+rVV10 on this structure.", "The coupling changes the ground state's gap by at most a third, and on average narrows its direct gaps by under a third of the least one, so the bands are taken not to be inverted by it.", "The remaining notes are on the crystal's structure and ground state.", "The magnetic order is undecided, since a rougher run with opposed spins, which are slight within the atomic spheres, ended near or below parallel spins and wasn't followed up."]}, "run_times": {"this_property": ["HSE06 single point with band energies, 3 runs (19 atoms, 3×3×3 k-mesh, spin-polarised): from 1.8 min (bands at 5 k-points) to 4.1 min (bands at 19 k-points) on 16 vCPUs, summing to 8.9 min."]}}